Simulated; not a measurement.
{"formula": "BaSc2Ge3O10", "space_group": "P2_1/m", "property": "elastic stiffness", "method": {"name": "r²SCAN, from the stresses under strains of about 1% with the atoms relaxed, at 0 K", "program": "dft", "known_error": "In our tests of r²SCAN on semiconductors and insulators without moments, the bulk modulus was typically 6% from the measured one (167 crystals), and the shear modulus 4%, mostly too high (57)."}, "notes": ["The constants are the independent ones, in Voigt's notation, with x along a and y in the plane of a and b.", "The first three moduli are a polycrystal's, as Hill's means of Reuss's and Voigt's bounds, and they give the sound speeds and the Debye temperature. The hydrostatic bulk modulus is a single crystal's, in the limit of zero pressure. The minimum conductivity is Cahill's estimate of what vibrations alone would carry in the same solid fully disordered, at high temperature, and isn't the crystal's.", "An elastically stable crystal can still have unstable vibrations.", "The remaining notes are on the crystal's structure and ground state.", "The gap in r²SCAN is typically 20 to 30% too narrow, by our tests."], "structure": {"cell": {"a": 5.455, "b": 12.153, "c": 6.725, "beta": 107.66}, "sites": [["Ba", "2e", 0.2216, 0.25, 0.4681], ["Sc", "4f", 0.1408, 0.6043, 0.169], ["Ge", "2e", 0.4353, 0.25, 0.0204], ["Ge", "4f", 0.3028, 0.5434, 0.7011], ["O", "2e", 0.1229, 0.25, 0.8504], ["O", "2e", 0.7026, 0.25, 0.9314], ["O", "4f", 0.1122, 0.5344, 0.8704], ["O", "4f", 0.122, 0.606, 0.4709], ["O", "4f", 0.4394, 0.1378, 0.1873], ["O", "4f", 0.4707, 0.0767, 0.695]], "relaxed_in": "r²SCAN", "starting_structure": "a guess, made by putting other elements into another crystal's structure, and relaxing or resizing it with learned potentials"}, "values": {"bulk_modulus_GPa": 93.9, "shear_modulus_GPa": 46.8, "young_modulus_GPa": 120, "poisson_ratio": 0.29, "elastically_stable": true, "elastic_constants_GPa": {"C11": 196, "C12": 75.0, "C13": 72.8, "C22": 131, "C23": 50.8, "C33": 171, "C44": 41.3, "C55": 54.5, "C66": 54.0, "C15": -38.6, "C25": -2.8, "C35": -28.4, "C46": 14.1}, "density_g_per_cm3": 4.73, "hydrostatic_bulk_modulus_GPa": 88.3, "bulk_modulus_bounds_GPa": [88.3, 99.6], "shear_modulus_bounds_GPa": [43.6, 50.0], "universal_anisotropy_index": 0.87, "bulk_over_shear_modulus": 2.01, "young_moduli_along_x_y_z_GPa": [124, 94.5, 133], "linear_compressibilities_along_x_y_z_per_TPa": [2.66, 4.63, 4.03], "longitudinal_sound_speed_km_per_s": 5.75, "transverse_sound_speed_km_per_s": 3.14, "mean_sound_speed_km_per_s": 3.51, "debye_temperature_K": 441, "minimum_lattice_thermal_conductivity_W_per_m_K": 1.2}, "ground_state": {"method": "r²SCAN", "program": "dft", "energy_above_hull_meV_per_atom": 0, "magnetic_order": "none"}, "run_times": {"this_property": ["r²SCAN relaxation in a fixed cell for the elastic constants, 9 runs (32 atoms, 48 k-points): from 19 s (5 steps) to 2.1 min (6 steps) on 16 vCPUs, summing to 6.0 min."]}}